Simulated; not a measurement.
{"formula": "Fr2LiAlAs2", "space_group": "Ibam", "property": "band gap", "method": {"name": "HSE06, without phonons or spin–orbit coupling, but for the values that name the coupling", "program": "dft", "known_error": "In our tests on 150 semiconductors to which it gave 1 to 4 eV, HSE06 missed the measured gap by 0.3 eV on average, and was up to about 1 eV too narrow in ionic ones."}, "notes": ["HSE06's band edges were sought on its k-mesh, at points where the ground state's bands lie at or near their edges, and where its own levels pointed to a narrower gap. So a place that symmetry doesn't fix is usually taken from those bands, and is only rough.", "The change that spin–orbit coupling makes to the gap is from HSE06 made self-consistent with it.", "In our tests on 16 gaps under 4 eV, HSE06 with the coupling was 0.2 eV narrower than measured on average, and it can be 1 eV narrower in an ionic crystal.", "Coordinates of k are in the reciprocal axes of the conventional cell.", "The remaining notes are on the crystal's structure and ground state.", "Nearly all the compounds of Fr from which the hull is built are copies of like elements' compounds, so a missing competing phase is likelier than usual."], "values": {"band_gap_eV": 1.73, "gap_type": "indirect", "valence_top_at": "near k = (0.43, 0.11, 0)", "conduction_bottom_at": "Γ", "least_direct_gap_eV": 1.83, "least_direct_gap_at": "Γ", "band_gap_with_spin_orbit_eV": 1.68, "gap_type_with_spin_orbit": "direct, or nearly so", "least_direct_gap_with_spin_orbit_eV": 1.68}, "structure": {"cell": {"a": 6.463, "b": 17.416, "c": 6.371}, "sites": [["Fr", "8j", 0.2269, 0.1731, 0], ["Li", "4a", 0, 0, 0.25], ["Al", "4b", 0.5, 0, 0.25], ["As", "8j", 0.2211, 0.4235, 0]], "relaxed_in": "r²SCAN+rVV10", "starting_structure": "a guess, made by putting other elements into another crystal's structure, with its cell estimated from like compounds, by learned potentials and a fit to DFT's volumes"}, "ground_state": {"method": "r²SCAN+rVV10", "program": "dft", "energy_above_hull_meV_per_atom": 0, "band_gap_eV": 1.55, "band_gap_with_spin_orbit_eV": 1.53, "magnetic_order": "none"}, "run_times": {"this_property": ["HSE06 single point with band energies (12 atoms, 32 k-points, bands at 7 k-points): 25 s on 32 vCPUs (Intel Xeon).", "HSE06 single point with band energies (12 atoms, 9 k-points, bands at 1 k-point): 15 s on 16 vCPUs (Intel Xeon).", "HSE06+SOC single point with band energies (12 atoms, 9 k-points, bands at 1 k-point): 6.5 min on 32 vCPUs (Intel Xeon).", "Together these used 3.7 vCPU-hours."]}}